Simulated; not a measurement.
{"reaction": "NbCl5 + HI → NbCl4I + HCl", "what": "Protolysis in the gas: the I of HI takes the place of Cl on Nb, and that leaves with its H.", "about": "One reaction of two uncharged molecules in the gas. The first is a precursor for atomic layer or chemical vapour deposition, a fragment of one or the product of its earlier exchanges, and the other a co-reactant, etchant, by-product or radical that it may meet. Such reactions run where doses overlap, and are only analogues of those on a surface. The reaction was listed by rule, so the same pair may react faster in another way, and its molecules may never have been made. Each is taken as a monomer, though some, such as BH3 and many of Al's, dimerise. Formulas show which atoms are joined, and no multiple bonds.", "method": {"program": "PySCF 2.15.1, in Gaussian basis sets with density fitting. Elements beyond Kr have scalar-relativistic core potentials, and lighter ones no relativity.", "search": "The learned potential OrbMol-v2 searched each molecule's shapes, conformers and spins. It sought the path from random guesses with the bonds half made, and by drawing the free molecules together, and followed each saddle down on both sides. Isomers of one complex are taken to interconvert freely.", "structures": "The lowest few forms of each molecule and the lowest path's saddles were relaxed in ωB97X-D3(BJ), in def2-TZVP with def2-SVP on C and H. So were that path's intermediates, and the reactants' complex and the deepest one where the potential binds them by over 34 kJ/mol, in one whole spin. That functional also gave the harmonic vibrations (by finite differences), the dipoles, the Mayer bond orders and the Hirshfeld charges, whose free atoms are spherical, spin-restricted Hartree–Fock ones.", "energies": "Single points on those structures in def2-TZVPD, with no counterpoise correction. ωB97M-V is the main method, and each molecule has the spin that is lowest in it. Open shells are unrestricted, and so is a singlet saddle, pair's complex or molecule with a partly filled d shell, where ωB97X-D3(BJ) finds that lower. Those states were tested for stability only in that functional, from which the others start. The d⁰ molecules of Cr, Ru and Os were tested too, unless a doubt says otherwise, but are taken as open shells only where all four functionals prefer that by 8 kJ/mol or more, since exact exchange favours it. Other singlet molecules are restricted and untested. r²SCAN has no exact exchange, and usually puts barriers too low. Spin–orbit coupling is left out, but for the levels of free O, OH and halogen atoms, which are from separate first-order PBE0 runs in our DFT code.", "CCSD(T)": "On restricted Hartree–Fock orbitals with a frozen core, in def2-TZVPP, plus MP2's change on going to def2-QZVPP. It isn't extrapolated to a complete basis. Transition metals' outer s and p shells, and the d shells of Ga to Br and In to I, are correlated in these valence bases with no counterpoise correction, which overbinds their saddles and complexes (by up to 26 kJ/mol, or 39%, in a few tests in MP2).", "thermal_terms": "Ideal gases at 1 bar, of rigid rotors with unscaled harmonic vibrations, each in one conformer. The entropy of modes under about 100 cm⁻¹ is damped by Grimme's formula. All the methods share these terms.", "rates": "Transition-state theory from the free reactants over each saddle, with Eckart's tunnelling. That is in series with their meeting, as hard spheres 5 Å across, and with the products' parting, by detailed balance with such a meeting (or for a single product, with its falling apart at kT/h). They're forward rates, in the limit of high pressure, with any complex in a steady state. An error of 10 kJ/mol changes one eightfold at 300 °C. The shared entropies' error can be tenfold too, and isn't in the spread."}, "known_errors": ["Against measurements on small molecules, ωB97M-V missed three of our five marks. Its reaction enthalpies are off by 7 kJ/mol on average (8%) in 27 cases with no transition metal, which passed, and by 20 (24%) in 14 with one, which missed. Its 16 rates of abstraction are off threefold on average, which passed. Its 12 other rates are off twentyfold, and their changes between like cases by 106%, which missed. The worst are its only two of transition metals: Ti(NMe2)4 with NH3 is ten million times too slow, for no known reason, and Fe(CO)4 with H2, which changes spin, 20,000 times too fast. Its 20 activation energies are off by 7 kJ/mol (42%), which missed. In that order CCSD(T), which lacks that Ti case, is off by 6%, 16%, elevenfold, eightfold and 21%. Four more cases have no calculated rate. Nearly all the rates are of silanes and germanes, and none is of Mo, W, Ru, Rh or Ir, nor of an exchange between centres, a silylation, an addition to an oxo or a transfer of O.", "In 47 random cases with a rate, most of them small, a separate search from other random starts gave one over ten times higher in 1 (2%), by 300,000 times, and over ten times lower in 2.", "DFT refines only the potential's lowest saddle for a stage, unless that fails. "], "molecules": {"NbCl5": {"spin": "singlet", "reacting_bonds": ["Nb–Cl 2.30 Å, order 1.13"], "charges_e": ["Nb +0.74"], "dipole_D": 0.02, "symmetry_number": 6}, "HI": {"spin": "singlet", "reacting_bonds": ["H–I 1.61 Å, order 0.99"], "dipole_D": 0.51, "symmetry_number": 1}, "NbCl4I": {"spin": "singlet", "reacting_bonds": ["Nb–I 2.60 Å, order 1.27"], "charges_e": ["Nb +0.68"], "dipole_D": 0.6, "symmetry_number": 2}, "HCl": {"spin": "singlet", "reacting_bonds": ["H–Cl 1.28 Å, order 0.99"], "dipole_D": 1.26, "symmetry_number": 1}}, "reaction_enthalpy_at_298_K_kJ_mol": {"ωB97M-V": 10.4, "PW6B95-D3(BJ)": 3.0, "PBE0-D3(BJ)": 3.5, "r²SCAN-D4": 9.7, "CCSD(T)": -0.4, "range": "10.8 kJ/mol, of values near zero", "signs": "too near zero to tell"}, "of_which_zero_point_kJ_mol": 1.8, "reaction_entropy_at_298_K_J_mol_K": 7.2, "ωB97M-V_reaction_free_energy_at_1_bar_kJ_mol": {"100 °C": 7.9, "200 °C": 7.4, "300 °C": 6.9, "400 °C": 6.4}, "paths": [{"whole_spin": "singlet", "tries": 192, "path": "The lowest found. A lower one may exist.", "stages": [{"saddle_between": "the reactants' complex and the products' complex, by descents in DFT", "imaginary_mode_cm-1": "633i", "enthalpy_over_the_free_reactants_at_298_K_kJ_mol": {"ωB97M-V": 31.5, "PW6B95-D3(BJ)": 20.8, "PBE0-D3(BJ)": 14.3, "r²SCAN-D4": 17.3, "CCSD(T)": 22.2, "range": "17.2 kJ/mol, 81% of their mean size", "signs": "agree"}, "of_which_zero_point_kJ_mol": -2.6, "entropy_at_298_K_J_mol_K": -141.8, "parting": ["Nb–Cl 2.53 Å, order 0.69", "H–I 1.81 Å, order 0.55"], "forming": ["Nb–I 2.94 Å, order 0.66", "H–Cl 1.64 Å, order 0.35"], "charge_on_the_first_reactants_atoms_e": -0.03, "structure_Å": "Nb 0.00 0.00 0.00; Cl -1.94 0.87 0.72; Cl -1.00 -1.85 -0.90; Cl 1.99 -0.68 -1.41; Cl 1.16 1.95 0.31; Cl 0.82 -1.04 1.80; I -0.51 1.13 -2.66; H 1.02 0.19 -2.40"}]}], "rates": {"°C": [100, 200, 300, 400], "log10_rate_constant_cm3_per_molecule_and_s": {"ωB97M-V": [-18.1, -17.0, -16.3, -15.7], "PW6B95-D3(BJ)": [-16.6, -15.9, -15.3, -14.9], "PBE0-D3(BJ)": [-15.7, -15.1, -14.7, -14.4], "r²SCAN-D4": [-16.1, -15.5, -15.0, -14.6], "CCSD(T)": [-16.8, -16.0, -15.5, -15.0], "range": [2.4, 1.9, 1.6, 1.3]}, "ωB97M-V_log10_chance_per_collision": [-8.5, -7.5, -6.8, -6.3], "ωB97M-V_limited_at_300_°C_by": "a saddle", "ωB97M-V_tunnelling_factor_at_the_highest_saddle": [1.3, 1.2, 1.1, 1.1]}, "run_times": ["search over shapes, conformers and spins, with the learned potential OrbMol-v2, 4 runs (2 to 6 atoms): 7 to 20 s each on 4 vCPUs (AMD EPYC, Intel Xeon).", "ωB97X-D3(BJ) relaxations and vibrations, and single points in four functionals, in PySCF, 2 runs (6 atoms): 462 to 674 s each on 8 vCPUs (AMD EPYC).", "ωB97X-D3(BJ) relaxations and vibrations, and single points in four functionals, in PySCF, 2 runs (2 atoms): 8 to 11 s each on 4 vCPUs (AMD EPYC).", "search for a reaction's path, with the learned potential OrbMol-v2, 2 runs (8 atoms): 131 to 331 s each on 16 vCPUs (AMD EPYC).", "ωB97X-D3(BJ) saddle search and vibrations, and single points in four functionals, in PySCF (8 atoms): 1,810 s on 8 vCPUs (AMD EPYC).", "CCSD(T) in a triple-zeta basis, and MP2 in that and a quadruple-zeta one, in PySCF, 3 runs (6 to 8 atoms): 583 to 1,867 s each on 16 vCPUs (AMD EPYC).", "CCSD(T) in a triple-zeta basis, and MP2 in that and a quadruple-zeta one, in PySCF, 2 runs (2 atoms): 4 to 5 s each on 4 vCPUs (AMD EPYC)."]}